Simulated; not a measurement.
{"formula": "RbCdAsO4", "space_group": "R-3", "property": "band gap", "method": {"name": "HSE06, without phonons or spin–orbit coupling, but for the values that name the coupling", "program": "dft", "known_error": "In our tests on crystals other than halides to which it gave 4 to 6 eV, HSE06 missed 14 measured band gaps by 0.4 eV on average, nearly always too narrow, and 28 edges of absorption by as much, either way."}, "notes": ["HSE06's band edges were sought on its k-mesh, at points where the ground state's bands lie at or near their edges, and where its own levels pointed to a narrower gap. So a place that symmetry doesn't fix is usually taken from those bands, and is only rough.", "Coordinates of k are in the reciprocal axes of the conventional cell."], "caution": "The crystal's structure or ground state is in some doubt; see the notes after the results.", "structure": {"cell": {"a": 5.359, "c": 30.061}, "sites": [["Rb", "6c", 0, 0, 0.2111], ["Cd", "6c", 0, 0, 0.3385], ["As", "6c", 0, 0, 0.0625], ["O", "6c", 0, 0, 0.118], ["O", "18f", 0.018, 0.3103, 0.956]], "relaxed_in": "r²SCAN", "starting_structure": "a guess, made by putting other elements into another crystal's structure, and relaxing or resizing it with learned potentials"}, "values": {"band_gap_eV": 4.11, "gap_type": "indirect", "valence_top_at": "near k = (0.33, 0.33, 0.3)", "conduction_bottom_at": "Γ", "least_direct_gap_eV": 4.25, "least_direct_gap_at": "Γ", "band_gap_with_spin_orbit_eV": 4.11}, "ground_state": {"method": "r²SCAN", "program": "dft", "energy_above_hull_meV_per_atom": 0, "band_gap_eV": 3.0, "magnetic_order": "none"}, "notes_on_the_results": {"notes": ["Spin–orbit coupling doesn't change the gap in r²SCAN on this structure, and so is taken not to change HSE06's.", "The remaining notes are on the crystal's structure and ground state.", "Learned potentials relaxed some other structures of this formula and put them higher, and DFT didn't calculate them, so one may still be lower."]}, "run_times": {"this_property": ["HSE06 single point with band energies (14 atoms, 25 k-points, bands at 4 k-points): 22 s on 16 vCPUs (Intel Xeon).", "r²SCAN+SOC single point with band energies (14 atoms, 49 k-points, with a search for the band edges over many further k-points): 18 s on 16 vCPUs (Intel Xeon).", "Together these used 11 vCPU-minutes.", "Of these, the runs added for a study of the band edges with spin–orbit coupling (methods run: r²SCAN+SOC) used 4.8 vCPU-minutes.", "A calculation may also rest on runs that weren't added for it."]}}